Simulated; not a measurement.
{"series": "Local modes of P_Si–v_Hf in hafnon, HfSiO₄, by charge", "what_changes": "the charge", "about": "These values are gathered from the members' own records, and the series may have further members that aren't given here. A pair of members is compared in the methods that have both. The methods disagree on it if two put it in opposite orders, each by more than any stated margin, and it's otherwise too close to tell if one is within that margin. Signs are counted likewise. A percentage is null where the mean size is within the margin. Agreement between methods doesn't show that they're right.", "quantities": [{"quantity": "the harmonic wavenumber of the highest local vibrational mode of the defect's light atoms and their neighbours, in cm⁻¹", "methods_and_checks": ["Plane-wave PAW DFT in VASP, by finite displacements, in cells of 64 to 224 sites. Each method relaxes the defect itself, on one fixed lattice. A mode counts as local only outside the host's phonon bands, so a defect with none may still vibrate faster than one whose mode lies in a gap between them. Another method's value is for the mode that is highest in r²SCAN, though it may not be that method's own highest. It's r²SCAN's value times their ratio, which may be from a smaller cell or fewer k-points. A small v is a vacancy. For modes of heavier atoms, r²SCAN passed a check against 45 measured lines in semiconductors, with none in an oxide. It found no mode for one. Its harmonic values of the rest were 2.0% off on average and 9% at worst, and its changes between defects in one host were 8% off, with the right sign in 269 of the 270 that were over 3%. HSE06 was about 2% off, and PBEsol and RPBE 3 to 4% too low."], "members": [{"member": "-3", "note": "In r²SCAN it lies 8% above the host's phonon bands. The light atom with the largest share is P (37%), which is nearest to O at 1.50 Å and O at 1.50 Å.", "r²SCAN": 1209.0, "HSE06": 1216.0, "PBEsol": 1188.0, "RPBE": 1196.0}, {"member": "-1", "note": "In r²SCAN it lies 6% above the host's phonon bands, but so near them that the longest longitudinal optical waves, which the cell lacks, may reach it. The light atom with the largest share is P (35%), which is nearest to O at 1.50 Å and O at 1.54 Å.", "r²SCAN": 1180.0, "HSE06": 1195.0, "PBEsol": 1155.0, "RPBE": 1157.0}], "agreement": {"margin": 10.0, "all methods": {"on_each_member's_sign": {"agree": 2, "disagree": 0}, "on_each_pair's_order": {"agree": 1, "disagree": 0}}, "HSE06 against r²SCAN": {"on_each_member's_sign": {"agree": 2, "disagree": 0}, "on_each_pair's_order": {"agree": 1, "disagree": 0}, "mean_difference": 11.0, "mean_absolute_difference_as_percent_of_the_mean_size": 0.9, "mean_absolute_difference_in_changes_between_members_as_percent_of_their_mean_size": 27.6}, "PBEsol against r²SCAN": {"on_each_member's_sign": {"agree": 2, "disagree": 0}, "on_each_pair's_order": {"agree": 1, "disagree": 0}, "mean_difference": -23.0, "mean_absolute_difference_as_percent_of_the_mean_size": 1.9, "mean_absolute_difference_in_changes_between_members_as_percent_of_their_mean_size": 13.8}, "RPBE against r²SCAN": {"on_each_member's_sign": {"agree": 2, "disagree": 0}, "on_each_pair's_order": {"agree": 1, "disagree": 0}, "mean_difference": -18.0, "mean_absolute_difference_as_percent_of_the_mean_size": 1.5, "mean_absolute_difference_in_changes_between_members_as_percent_of_their_mean_size": 34.5}}}]}